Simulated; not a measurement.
{"formula": "La2ZnGa3", "space_group": "Fmmm", "property": "plasma frequency and Fermi velocity", "method": {"name": "r²SCAN", "program": "The DFT code and BoltzTraP2 26.3.1", "known_error": "In our tests on 28 metals, its plasma frequencies missed the measured ones by 13% in the median and were mostly too high, most of all in the magnets Fe and FeSn, at 1.7 and 2.6 times the measured."}, "notes": ["BoltzTraP2 interpolated the bands from 6673 irreducible k-points. The sums over the Fermi surface are at 300 K, without spin–orbit coupling. The plasma frequency is Drude's, unscreened. All electrons are taken to have one mean free path λ, which isn't calculated. Correlations that make electrons heavier are left out.", "These are the figures of the magnetic order that is given, and can change much with that order."], "caution": "The crystal's structure or ground state is in some doubt; see the notes after the results.", "structure": {"cell": {"a": 8.858, "b": 8.661, "c": 14.965}, "sites": [["La", "8f", 0.25, 0.25, 0.25], ["La", "8g", 0.2487, 0, 0], ["Zn", "8i", 0, 0, 0.3332], ["Ga", "8i", 0, 0, 0.1669], ["Ga", "16m", 0, 0.2494, 0.4165]], "relaxed_in": "r²SCAN", "starting_structure": "a guess, made by putting other elements into a known structure and scaling its cell"}, "values": {"plasma_frequency_eV": 2.78, "rms_fermi_velocity_1e5_m_per_s": 3.66, "resistivity_times_mean_free_path_1e-16_ohm_m2": 26.2, "lowest_plasma_frequency_eV": 2.34, "highest_plasma_frequency_eV": 3.11, "resistivity_times_mean_free_path_along_best_axis_1e-16_ohm_m2": 21.4, "resistivity_times_mean_free_path_along_worst_axis_1e-16_ohm_m2": 32.6, "spin_polarisation_of_current_percent": 18}, "ground_state": {"method": "r²SCAN", "program": "dft", "energy_above_hull_meV_per_atom": 17, "magnetic_order": "ferromagnetic"}, "notes_on_the_results": {"notes": ["The plasma frequency is 3.11 eV along b, 2.84 along c and 2.34 along a, with a root mean square of 2.78.", "The resistivity times λ is 21.4 × 10⁻¹⁶ Ω m² along b, 27.0 along c and 32.6 along a, with a harmonic mean of 26.2.", "The mean plasma frequency is 2.13 eV for the majority spin and 1.79 eV for the minority spin, which add in squares. In these sums the two spins have 0.28 and 0.25 states per eV and atom, with root-mean-square velocities of 3.88 and 3.41 × 10⁵ m/s. With one relaxation time, the current's spin polarisation is 18%, in favour of the majority spin.", "The remaining notes are on the crystal's structure and ground state.", "The crystal's relaxation moved far from the starting structure.", "DFT often gives a metal weak moments that the real one lacks, so this one's may not be real."]}, "run_times": {"this_property": ["r²SCAN single point with band energies, 18 runs (12 atoms, 360 k-points, spin-polarised): from 81 s (bands at 152 k-points) to 4.7 min (bands at 832 k-points) on 16 vCPUs (Intel Xeon), summing to 48 min.", "BoltzTraP2, band interpolation and Boltzmann transport, 5 runs (12 atoms): from 5 s (15 bands, 54 irreducible k-points) to 51 s (15 bands, 2,293 irreducible k-points) on 4 vCPUs (AMD EPYC), summing to 78 s.", "BoltzTraP2, band interpolation and Boltzmann transport (12 atoms, 15 bands, 6,673 irreducible k-points): 1.9 min on 32 vCPUs (AMD EPYC).", "Together these used 14 vCPU-hours."]}}